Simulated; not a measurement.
{"material": "Fm-3m Al(110) on P-4m2 AlGaAs₂(100) [zincblende (110)]", "family": "metals on semiconductors and insulators", "design": {"substrate": "AlGaAs2", "film": "Al", "fit": 1}, "method": "One abrupt interface between two stoichiometric slabs in vacuum, at 0 K, with the film strained to the substrate. Indices are on the axes of each space group's standard setting. Each crystal was relaxed beforehand in r²SCAN+rVV10 in VASP. The learned potential PET-MAD ranked its faces and endings, and with D3 chose the arrangement, and but for magnetic metals and some other magnets set the film's thinning and inner displacements and each slab's far face, which DFT holds as they are. r²SCAN+rVV10 in our DFT code (PAW, 480 eV, dipole correction) relaxed up to 6 Å on each side of the interface, and the same atoms of each slab alone, for up to three pairs of endings. The values are those of the pair with the highest work of separation less the cost of its two cuts, which is the potential's less what the bare slabs gain in DFT. Band edges are those of the unstrained bulk crystals in HSE06, plus any spin–orbit shift from r²SCAN in VASP, lined up by the atoms' potentials in each slab's middle, and followed to the interface along any field there.", "check_against_measurements": {"summary": "The barriers were compared with published measurements on 249 pairs, whatever face was measured and with a pair's two barriers related by its measured gap, and were 0.45 eV off for electrons and 0.53 for holes (root mean square), with the largest misses on wide gaps. Their differences between two substrates under one metal beat predicting none, though for electrons only narrowly without the gaps of over 5 eV, but those between two metals on one substrate didn't: they were 0.44 eV off against 0.38, though 70% of those measured at 0.2 eV or more had the right sign. The works were compared with those of 62 pairs, mostly from liquid drops on ceramics or glass and then raised by 28% (the median by which the solid metals' calculated surface energies exceed their liquids' measured surface tensions), and were 0.76 J/m² too high on average, most of all on nitrides, SiC and diamond, and their differences were worse than predicting none (1.04 against 0.54 J/m²). The dipole is unchecked. Where two metals' barriers were calculated to differ by 0.65 eV or more, the measured difference was typically a third of that, so a ranking of metals is the calculation's, and may not hold in real contacts. The 25 electron barriers that were calculated at 0.6 eV or less, with 1.5 eV or more for holes, were 0.5 eV too low on average. About a fifth of the library was added after this comparison: most of its magnets, ordered alloys and semimetals, every crystal of over 24 atoms, and those with Pr, Nd or a noble gas. Eleven electron barriers with those metals, seven of them Cr's, were then 0.77 eV off, or 0.43 without Cr on BN, which was 2.2 eV too low. Three more were stopped unfinished.", "properties": {"electron barrier": {"bar": "missed, with an error in a change of substrate of 0.63 eV, against a bar of 0.40 and 1.31 for predicting no change", "least_change_taken_as_resolved": "0.65 eV"}, "hole barrier": {"bar": "missed, with an error in a change of substrate of 0.80 eV, against a bar of 0.40 and 1.71 for predicting no change", "least_change_taken_as_resolved": "0.8 eV"}}, "failed": {"a barrier's change between two metals on one substrate": "an error of 0.44 eV, against a bar of 0.40 and 0.38 for predicting no change", "work of separation": "an error in a change of 1.04 J/m², against a bar of 0.45 and 0.54 for predicting no change"}}, "known_limit": "Against measurements of liquid metals on crystals with a gap, this method's works of separation did worse than predicting no change. They are those of ideal, clean faces, and can be many times the measured ones, above all on diamond, SiC and nitrides.", "warnings": ["Under this face, AlGaAs₂'s ordered cell has planes with unlike shares of Ga and Al, where a random alloy's are alike. So its bare levels and the values belong to this ordering and ending, and needn't be the alloy's.", "AlGaAs₂ is a small ordered cell, which stands for a crystal whose mixed atoms are usually disordered. Its gap and band edges may differ from a random one's by a few tenths of an eV.", "Nothing tests how far the two crystals would react in time, or whether this interface could be grown. Other faces, endings or oxygen contents can give very different values."], "substrate": {"formula": "AlGaAs2", "space_group": "P-4m2", "lattice_lengths_A": [3.996, 3.996, 5.672], "face": "(100)", "cells_in_the_ending": 1, "outer_planes_before_relaxing": "AlAs, GaAs at 2.0 Å", "on_the_relaxed_bare_face": "each element's outermost atom lies at a depth of 0.0 Å for As, 0.7 Å for Al and 2.2 Å for Ga", "hse06_gap_eV": 1.75, "r2scan_rvv10_gap_without_spin_orbit_coupling_eV": 1.46, "spin_orbit_coupling_included": true, "bare_ionisation_energy_eV": 5.41, "bare_electron_affinity_eV": 3.66}, "film": {"formula": "Al", "space_group": "Fm-3m", "lattice_lengths_A": [3.978, 3.978, 3.978], "face": "(110)", "cells_in_the_ending": 1, "outer_planes_before_relaxing": "Al, Al at 1.4 Å, Al at 2.8 Å", "note": "The lattice lengths are the unstrained crystal's, and the bare levels the strained film's.", "bare_work_function_eV": 4.24}, "fit": "2 cells of Al(110) on 1 of AlGaAs₂(100), with [001] along [010], in 22.7 Å² and 42 atoms; the film is strained by +0.8% and +0.5% in the plane and −0.2% along its normal", "values": {"electron_barrier_eV": 0.99, "hole_barrier_eV": 0.76, "work_of_separation_J_per_m2": 1.16, "shortest_distance_across_A": 2.49, "interface_dipole_eV": -0.41}, "standard_errors": {}, "definitions": {"electron_barrier_eV": "The substrate's conduction edge less the Fermi level.", "hole_barrier_eV": "The Fermi level less the substrate's valence edge.", "work_of_separation_J_per_m2": "The energy to part the interface into two relaxed slabs, with the film still strained.", "shortest_distance_across_A": "The shortest distance between an atom of the substrate and one of the film.", "interface_dipole_eV": "How far joining raises the film's levels against the substrate's, from where a common vacuum level puts them."}, "search": ["the learned potential PET-MAD, with D3's dispersion, relaxed 32 placings of 2 pairs of endings, and has a work of separation of 1.27 J/m² for this one", "AlGaAs₂ ends, before relaxing and in one cell of its face, in AlAs, GaAs at 2.0 Å", "AlGaAs₂'s indices are on its ordered cell's axes, and its (100) is the (110) face of its parent zincblende"], "other_endings": ["in the same DFT with AlGaAs₂ ending in GaAs, AlAs at 2.0 Å, which ranks 0.05 J/m² behind: electron barrier 1.08 eV, hole barrier 0.67 eV, dipole −0.59 eV and work of separation 1.11 J/m², with a bare ionisation energy of 5.51 eV for AlGaAs₂ and Al–As nearest across (its joined cell's furthest atom, of Al, moved 0.17 Å)"], "bonding": "shortest distance across 2.49 Å (Al–As, the film's atom first); contacts within 1.17 times their covalent radii and 0.7 Å of both atoms' shortest: Al–As 4.4 per nm² at 2.49 Å, Al–Al 4.4 per nm² at 2.66 Å", "structure": {"cell_A": [[3.996, 0.0, 0.0], [0.0, 5.672, 0.0], [0.0, 0.0, 50.4]], "symbols": "Ga As Al As Ga As Al As Ga As Al As Ga As Al As Ga As Al As Ga As Al As Al Al Al Al Al Al Al Al Al Al Al Al Al Al Al Al Al Al", "substrate_atoms": 24, "positions_from_the_learned_potential_A": [[3.99, 5.25, 8.11], [1.99, 4.08, 7.42], [2.0, 2.85, 9.55], [3.99, 1.43, 9.67], [0.0, 5.65, 11.67], [2.0, 4.22, 11.62], [2.0, 2.84, 13.64], [0.0, 1.42, 13.64], [0.0, 0.0, 15.64], [2.0, 4.25, 15.64], [2.0, 2.84, 17.64], [0.0, 1.42, 17.64], [0.0, 0.0, 19.64], [2.0, 4.25, 19.64], [2.0, 2.84, 21.64], [0.0, 1.42, 21.64], [0.0, 0.0, 23.63], [2.0, 4.25, 23.63], [2.0, 2.83, 25.62], [3.99, 1.43, 25.63], [0.0, 5.66, 27.61], [2.0, 4.26, 27.62], [1.95, 2.89, 29.64], [3.96, 1.42, 29.59], [0.95, 0.93, 42.98], [2.95, 2.35, 41.68], [0.95, 0.94, 40.21], [2.95, 2.36, 38.85], [0.95, 0.94, 37.42], [2.95, 2.36, 36.01], [0.94, 0.94, 34.67], [2.93, 2.34, 33.17], [0.86, 0.87, 31.86], [0.95, 3.76, 42.98], [2.95, 5.18, 41.68], [0.95, 3.77, 40.21], [2.95, 5.19, 38.85], [0.95, 3.78, 37.42], [2.95, 5.19, 36.02], [0.95, 3.77, 34.64], [2.93, 5.2, 33.21], [0.97, 3.8, 31.91]], "relaxed_positions_A": [[3.99, 5.25, 8.11], [1.99, 4.08, 7.42], [2.0, 2.85, 9.55], [3.99, 1.43, 9.67], [0.0, 5.65, 11.67], [2.0, 4.22, 11.62], [2.0, 2.84, 13.64], [0.0, 1.42, 13.64], [0.0, 0.0, 15.64], [2.0, 4.25, 15.64], [2.0, 2.84, 17.64], [0.0, 1.42, 17.64], [0.0, 0.0, 19.64], [2.0, 4.25, 19.64], [2.0, 2.84, 21.64], [0.0, 1.42, 21.64], [0.0, 0.0, 23.63], [2.0, 4.25, 23.63], [2.0, 2.83, 25.64], [4.0, 1.42, 25.62], [0.01, 5.66, 27.6], [2.02, 4.26, 27.63], [1.97, 2.88, 29.65], [3.98, 1.42, 29.58], [0.92, 0.93, 43.17], [2.92, 2.35, 41.87], [0.92, 0.94, 40.41], [2.92, 2.36, 39.04], [0.92, 0.95, 37.61], [2.93, 2.39, 36.11], [0.93, 0.95, 34.74], [2.91, 2.36, 33.21], [0.84, 0.89, 31.87], [0.92, 3.77, 43.17], [2.92, 5.19, 41.87], [0.92, 3.78, 40.41], [2.92, 5.2, 39.04], [0.92, 3.78, 37.61], [2.93, 5.19, 36.13], [0.93, 3.79, 34.7], [2.9, 5.23, 33.24], [0.97, 3.83, 31.93]], "largest_force_eV_per_A": 0.057}, "run_times": ["structure search with the learned potential PET-MAD and D3 (42 atoms): 87 s on 16 vCPUs (Intel Xeon).", "r²SCAN+rVV10 potentials and edges of a bulk crystal in our DFT code (4 atoms): 7 s on 16 vCPUs (Intel Xeon).", "HSE06 band edges of a bulk crystal in our DFT code (4 atoms): 9 s on 16 vCPUs (AMD EPYC).", "r²SCAN+rVV10 relaxation of a slab in our DFT code, 5 runs (18 to 42 atoms): 26 to 79 s each on 16 vCPUs (AMD EPYC).", "r²SCAN+rVV10 single point of a slab in our DFT code, 5 runs (18 to 42 atoms): 8 to 47 s each on 16 vCPUs (AMD EPYC)."]}